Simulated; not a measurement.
{"formula": "Y8CoGa3", "space_group": "P6_3mc", "property": "orbital make-up of the electronic states", "method": {"name": "r²SCAN, with Löwdin's projections of the states", "program": "our DFT code", "known_error": "In our tests on 61 crystals, our DFT code and VASP agreed within 0.05 eV on a centre and 1 point on a share nine times in ten, but another choice of orbitals often changes a share by 10 to 60% of itself, and typically moves a centre by 0.1 eV, or by 0.3 for an early metal's d and 0.7 for a metal's p."}, "notes": ["Our DFT code projects the states on free atoms' orbitals, made orthogonal by Löwdin's method, and our own script averages over energy, so counts and shares are approximate.", "A shell's centre is the mean energy of the middle 80% of its filled states, over all its element's atoms, and its marks are the means around their 10% and 90% points. Its count includes its share of the bonds, so a formally empty shell has one too.", "Energies are from the Fermi level, and states are counted down to −12 eV, or −17 for Y 4d, Ga 4s and Ga 4p. A shell may have gaps between its marks, so its centre is a mean and needn't be a level. Weight in a distant band can pull a mark far out, and the centre too.", "Densities of states are of both spins, and are converged to about 5%, except beside narrow peaks and in dips. Those at the Fermi level are averaged over about 0.1 eV, so beside a steep edge they take in its tail.", "The rest of the states lies in shells that aren't named, such as most elements' outer s, or in no orbital, as between the atoms. Most metals' empty p shells aren't projected on, so their neighbours' counts and shares take in part of that weight.", "The d shell of Y is wide enough to take in part of the neighbours' states, so its weight in the filled states and at the Fermi level can be too high.", "The remaining notes are on the crystal's structure and ground state.", "r²SCAN can give a metal moments that are too large, or that the real one lacks, and can choose the wrong order."], "values": {"filled_shells": {"Y 4d": {"electrons_per_atom": 2.0, "centre_eV": -1.55, "lower_mark_eV": -4.2, "upper_mark_eV": -0.4}, "Co 3d": {"electrons_per_atom": 7.8, "centre_eV": -1.78, "lower_mark_eV": -2.5, "upper_mark_eV": -1.0}, "Ga 4s": {"electrons_per_atom": 1.2, "centre_eV": -6.34, "lower_mark_eV": -6.9, "upper_mark_eV": -4.9}, "Ga 4p": {"electrons_per_atom": 2.6, "centre_eV": -1.75, "lower_mark_eV": -3.1, "upper_mark_eV": -0.7}}, "states_at_the_fermi_level_per_eV_per_atom": 0.059, "mean_states_per_eV_per_atom_in_ranges_from_the_fermi_level": {"−1.5 to 0 eV": 0.92, "−0.3 to 0 eV": 0.32, "0 to 0.3 eV": 0.32, "0 to 1.5 eV": 0.97}, "shares_at_the_fermi_level_percent": {"Y 4d": 69, "Ga 4p": 11, "Co 3d": 6, "Ga 4s": 1, "the rest": 13}, "states_at_the_fermi_level_per_eV_per_atom_of_its_element": {"Y 4d": 0.062, "Co 3d": 0.04, "Ga 4s": 0.002, "Ga 4p": 0.026}}, "structure": {"cell": {"a": 10.016, "c": 7.006}, "sites": [["Y", "2a", 0, 0, 0], ["Y", "2b", "1/3", "2/3", 0.0967], ["Y", "6c", 0.1723, 0.8277, 0.7778], ["Y", "6c", 0.4631, 0.5369, 0.4763], ["Co", "2b", "1/3", "2/3", 0.7117], ["Ga", "6c", 0.1641, 0.8359, 0.2257]], "relaxed_in": "r²SCAN", "starting_structure": "a guess, made by putting other elements into another crystal's structure, and relaxing or resizing it with learned potentials"}, "ground_state": {"method": "r²SCAN", "program": "our DFT code", "energy_above_hull_meV_per_atom": 0, "magnetic_order": "antiferromagnetic"}, "notes_on_the_results": {"notes": ["Within 1.5 eV of the Fermi level the density of states, per eV and atom and averaged over about 0.1 eV, is highest (1.63) at −1.30 eV. It stays above half of that from −2.23 to −0.93 eV, which reaches beyond those 1.5 eV. Within 1.5 eV of the Fermi level it is lowest (0.059) at the Fermi level."]}, "run_times": {"this_property": ["Our DFT code, r²SCAN single point with density of states (48 atoms, 48 k-points, 320-point k-mesh for the density of states, spin-polarised): 13 min on 16 vCPUs (AMD EPYC)."]}}